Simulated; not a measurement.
{"property": "local vibrational modes of a defect", "host": "wurtzite GaN", "formula": "GaN", "defect": "Li on a site of Ga paired with Mn on a site of Ga", "symbol": "Li_Ga–Mn_Ga", "charge": "0", "space_group_of_the_host": "P6_3mc", "series": ["Local modes of Li on a site of Ga paired with another defect, in wurtzite GaN", "Local modes of Li_Ga–Mn_Ga in wurtzite GaN, by charge", "Local modes of Li_Ga–Mn_Ga(0) across hosts"], "method": "Every value is calculated by DFT, and not measured, in the plane-wave PAW program VASP 6.6.1, and is in the meta-GGA r²SCAN unless it's under another method's name. The cell has 72 sites, on the lattice of r²SCAN in our DFT code, with one mean-value k-point, a cutoff of 500 eV and the PAW files Ga_d_GW, Li_sv_GW, Mn_pv and N_GW_new. Each run began with a rough one in PBEsol. The form and spin that it starts from were the lowest at this charge in HSE06, in a search of many sites, shapes and spins in our DFT code, on an earlier build, in which this charge is stable for some Fermi levels. That leaves out states whose carrier spreads into the host's bands. Such a search misses a lower form in about 4% of cases. r²SCAN relaxed that start, and moved the light atom (Li#1) by ±0.02 Å along three axes. The other force constants began as the perfect supercell's in r²SCAN, with guessed springs for new bonds. Those that a local mode needs were then calculated, by further moves along it, until at least 95% of it lay along calculated moves. That analysis is by our own code. To compare methods, the screened hybrid HSE06 and the GGAs PBEsol and RPBE were each set to relax the defect in that cell, and to move it there along the highest of those modes, up to three (only the highest of a degenerate set), allowing for a small change in their shape. All keep that one lattice. Each method's own would change its values. There is no dispersion term, spin–orbit coupling, temperature or zero-point expansion of the lattice.", "lab_check": "For modes of heavier atoms, r²SCAN passed a check against 45 measured lines in semiconductors, with none in an oxide. It found no mode for one. Its harmonic values of the rest were 2.0% off on average and 9% at worst, and its changes between defects in one host were 8% off, with the right sign in 269 of the 270 that were over 3%. HSE06 was about 2% off, and PBEsol and RPBE 3 to 4% too low. Over both H and heavier atoms, 45 isotope shifts were 4.6% off. Most of the measured lines were read in abstracts, reviews and tables, and no mode in a gap of the host's bands was among them.", "known_error": "In 95 defects in oxides, nitrides and other crystals with wide gaps, a cell of about twice this size changed local modes by 0.5% on average and 2.6% at most, but for one that relaxed otherwise. A 2×2×2 k-mesh changed those of about 120 defects by 0.2% on average and 3% at most. Harder PAW files at 950 eV changed 115 defects' modes by 0.5% on average and 7% at most. Moving every atom changed three defects' by at most 0.2%. A mode near a band's edge can count as local in one cell and not in another, and one can be missed if it's weakly localised, above all in a gap, or if it lies mostly on a displaced neighbour. Under 1,000 cm⁻¹ HSE06's values, which come from its forces, are now and then rough. ", "definitions": "A local mode here lies outside the perfect crystal's phonon bands (over 1% above their top, or in a gap and 2.5% clear of them), and has at least 30% of its kinetic energy on the light atoms and their neighbours. The defect's other atoms may have modes of their own, which are given apart, and only where they were calculated and lie over 2% above the bands. The point group is that of the atoms within about 3 Å of the defect, to 0.05 Å. Modes that it makes degenerate are given as one, at their mean, since the cell's shape and its k-points can split them, and can lower the point group too. Wavenumbers are harmonic unless they're called anharmonic, and are for each element's commonest isotope. Whether a mode shows in infrared absorption or Raman scattering isn't calculated. A light atom's force constants and own wavenumbers are with every other atom held, along its three principal axes, and aren't lines of a spectrum. Its quartiles are those of the wavenumbers among which its kinetic energy along that axis is shared once all atoms move. Inside the host's bands these are rough, since they rest mostly on the perfect crystal's force constants, and are no sharp lines. A small v is a vacancy.", "notes": ["In the run with a net spin of 0 μB the energy stopped changing before the density was self-consistent, so that energy is rough."], "structure_in_r²SCAN": {"shape": "One Li lies on a 4-fold site of Ga, with 4 N at 1.99 to 2.21 Å. One Mn lies on a 4-fold site of Ga, with 4 N at 1.73 to 1.85 Å. Those two atoms are 3.20 Å apart.", "point_group": "Cs", "atoms_Å": {"Li#1": "0.000 0.000 0.000", "N#2": "1.661 -0.877 -0.642", "N#3": "-1.662 -0.876 -0.643", "N#4": "0.001 0.073 2.004", "N#5": "-0.002 2.046 -0.847", "Mn#6": "-0.001 1.911 -2.569", "N#7": "-0.003 0.187 -3.187", "Ga#8": "0.001 1.870 2.564", "Ga#9": "-3.166 0.047 0.014"}, "largest_force_left_eV/Å": 0.01}, "electrons_in_r²SCAN": {"net_spin_μB": 2, "moments_in_the_atoms'_spheres_μB": {"Mn#6": 1.96}, "least_gap_within_one_spin_at_the_k_point_eV": 1.36, "energies_of_other_net_spins_above_it_unrelaxed_eV": {"0 μB, with every electron paired (opposed spins weren't tried, and may lie lower)": 1.24, "4 μB": 1.55}}, "top_of_the_host's_phonon_bands_in_r²SCAN": "742 cm⁻¹, from the force constants of a perfect cell of 156 sites. Those lack the long-range field of the longest longitudinal optical waves, which may lie higher, or in a gap. Without that field a gap among the optical bands can also close, and a mode in it then isn't listed.", "local_modes": [{"r²SCAN_wavenumber_cm⁻¹": 794, "degeneracy": 1, "lies": "7% above the host's phonon bands", "motion": "It's mostly a motion of other atoms, with under a tenth of its kinetic energy on Li#1.", "shares_of_its_kinetic_energy": {"N#5": 0.67, "Mn#6": 0.13, "N#4": 0.03}, "moves_for_a_longest_of_1": {"Li#1": "0.00 0.10 0.03", "N#2": "-0.05 -0.07 -0.08", "N#3": "0.04 -0.07 -0.07", "N#4": "0.02 -0.19 0.03", "N#5": "0.00 -0.16 -0.99", "Mn#6": "0.00 0.02 0.22", "N#7": "0.00 0.07 -0.02"}, "changes_of_bonds_with_those_moves": {"Li#1–N#5": 0.15}, "isotopes_in_r²SCAN": [{"change": "¹⁵N in place of ¹⁴N at N#5", "wavenumber_cm⁻¹": 778, "shift_cm⁻¹": -16.9}], "by_method_cm⁻¹": {"r²SCAN": 794, "HSE06": 798, "PBEsol": 787, "RPBE": 781}, "methods'_range_as_%_of_their_mean": 2.2}, {"r²SCAN_wavenumber_cm⁻¹": 752, "degeneracy": 1, "lies": "1% above the host's phonon bands, but so near them that the longest longitudinal optical waves, which the cell lacks, may reach it", "motion": "It's mostly a motion of other atoms, with under a tenth of its kinetic energy on Li#1.", "shares_of_its_kinetic_energy": {"N#2": 0.38, "N#3": 0.2, "N#4": 0.04, "N#7": 0.04, "N#5": 0.02}, "moves_for_a_longest_of_1": {"Li#1": "-0.03 -0.09 -0.06", "N#2": "0.60 0.66 0.46", "N#3": "-0.43 0.58 0.16", "N#4": "0.10 0.33 0.01", "N#5": "0.00 -0.04 -0.25", "Mn#6": "0.01 -0.06 0.04", "N#7": "0.00 0.34 0.03", "Ga#9": "0.06 -0.04 -0.02"}, "changes_of_bonds_with_those_moves": {"Li#1–N#5": 0.12}, "by_method_cm⁻¹": {"r²SCAN": 752, "HSE06": 757, "PBEsol": 729, "RPBE": 733}, "methods'_range_as_%_of_their_mean": 3.8}, {"r²SCAN_wavenumber_cm⁻¹": 493, "degeneracy": 1, "lies": "in the gap between the host's phonon bands, from 342 to 538 cm⁻¹", "motion": "It's mostly a motion of other atoms, with under a tenth of its kinetic energy on Li#1.", "shares_of_its_kinetic_energy": {"N#7": 0.27, "N#4": 0.23, "N#2": 0.1, "N#3": 0.1, "Li#1": 0.04}, "moves_for_a_longest_of_1": {"Li#1": "-0.07 0.29 -0.43", "N#2": "0.50 -0.34 -0.13", "N#3": "-0.49 -0.32 -0.14", "N#4": "-0.03 -0.04 0.92", "N#5": "0.03 -0.05 -0.02", "Mn#6": "-0.02 -0.01 -0.07", "N#7": "0.27 -0.18 0.95", "Ga#8": "0.00 -0.06 -0.08", "Ga#9": "0.07 -0.01 -0.02"}, "changes_of_bonds_with_those_moves": {"Li#1–N#2": 0.66, "Li#1–N#3": 0.53, "Li#1–N#4": 1.34, "Li#1–N#5": -0.47}, "isotopes_in_r²SCAN": [{"change": "⁶Li in place of ⁷Li at Li#1", "wavenumber_cm⁻¹": 495, "shift_cm⁻¹": 1.6}], "by_method_cm⁻¹": {"r²SCAN": 493, "HSE06": 486, "PBEsol": 476, "RPBE": 496}, "methods'_range_as_%_of_their_mean": 4.2}, {"r²SCAN_wavenumber_cm⁻¹": 425, "degeneracy": 1, "lies": "in the gap between the host's phonon bands, from 342 to 538 cm⁻¹", "shares_of_its_kinetic_energy": {"Li#1": 0.3, "N#3": 0.18, "N#2": 0.17, "Ga#9": 0.06}, "moves_for_a_longest_of_1": {"Li#1": "-1.00 0.02 -0.05", "N#2": "-0.44 0.25 0.15", "N#3": "-0.46 -0.26 -0.16", "N#5": "-0.06 -0.02 0.00", "N#7": "-0.08 0.00 0.01", "Ga#9": "0.14 -0.04 -0.03"}, "changes_of_bonds_with_those_moves": {"Li#1–N#2": 0.3, "Li#1–N#3": -0.29}, "direction_of_Li#1's_move": "87° from the c axis", "isotopes_in_r²SCAN": [{"change": "⁶Li in place of ⁷Li at Li#1", "wavenumber_cm⁻¹": 433, "shift_cm⁻¹": 8.4}]}, {"r²SCAN_wavenumber_cm⁻¹": 416, "degeneracy": 1, "lies": "in the gap between the host's phonon bands, from 342 to 538 cm⁻¹", "shares_of_its_kinetic_energy": {"Li#1": 0.33, "N#4": 0.2, "N#2": 0.07, "Ga#8": 0.06, "N#3": 0.05}, "moves_for_a_longest_of_1": {"Li#1": "0.03 -0.56 -0.83", "N#2": "0.25 -0.17 -0.12", "N#3": "-0.22 -0.14 -0.10", "N#4": "0.01 0.00 -0.55", "N#5": "0.00 0.10 -0.02", "N#7": "0.00 -0.07 0.12", "Ga#8": "0.00 0.12 0.08"}, "changes_of_bonds_with_those_moves": {"Li#1–N#2": -0.22, "Li#1–N#3": -0.21, "Li#1–N#4": 0.3, "Li#1–N#5": 0.3}, "direction_of_Li#1's_move": "34° from the c axis", "isotopes_in_r²SCAN": [{"change": "⁶Li in place of ⁷Li at Li#1", "wavenumber_cm⁻¹": 425, "shift_cm⁻¹": 9.3}, {"change": "¹⁵N in place of ¹⁴N at N#4", "wavenumber_cm⁻¹": 413, "shift_cm⁻¹": -3.0}]}, {"r²SCAN_wavenumber_cm⁻¹": 393, "degeneracy": 1, "lies": "in the gap between the host's phonon bands, from 342 to 538 cm⁻¹", "motion": "It's mostly a motion of other atoms, with under a tenth of its kinetic energy on Li#1.", "shares_of_its_kinetic_energy": {"N#5": 0.71, "Mn#6": 0.06, "Li#1": 0.05, "N#7": 0.03}, "moves_for_a_longest_of_1": {"Li#1": "-0.02 -0.30 0.25", "N#2": "-0.05 0.04 0.02", "N#5": "0.00 1.00 -0.05", "Mn#6": "0.01 -0.09 0.11", "N#7": "0.00 -0.11 0.17"}, "changes_of_bonds_with_those_moves": {"Li#1–N#2": -0.1, "Li#1–N#3": -0.11, "Li#1–N#4": -0.21, "Li#1–N#5": 1.31}, "isotopes_in_r²SCAN": [{"change": "⁶Li in place of ⁷Li at Li#1", "no_value": "It then mixes with other modes, or no longer counts as local."}, {"change": "¹⁵N in place of ¹⁴N at N#5", "wavenumber_cm⁻¹": 384, "shift_cm⁻¹": -8.5}]}, {"r²SCAN_wavenumber_cm⁻¹": 382, "degeneracy": 1, "lies": "in the gap between the host's phonon bands, from 342 to 538 cm⁻¹", "shares_of_its_kinetic_energy": {"Li#1": 0.73, "N#5": 0.02}, "moves_for_a_longest_of_1": {"Li#1": "-0.01 -0.89 0.45", "N#4": "0.00 -0.01 0.07", "N#5": "0.00 -0.11 -0.05"}, "changes_of_bonds_with_those_moves": {"Li#1–N#2": -0.23, "Li#1–N#3": -0.23, "Li#1–N#4": -0.35, "Li#1–N#5": 0.92}, "direction_of_Li#1's_move": "63° from the c axis", "isotopes_in_r²SCAN": [{"change": "⁶Li in place of ⁷Li at Li#1", "wavenumber_cm⁻¹": 408, "shift_cm⁻¹": 25.3}]}], "light_atoms_in_r²SCAN": [{"atom": "Li#1", "neighbours_Å": {"N#2": 1.986, "N#3": 1.986, "N#4": 2.005, "N#5": 2.214}, "principal_axes": [{"axis": "-1.00 0.01 0.03", "force_constant_eV/Å²": 6.54, "own_wavenumber_cm⁻¹": 504, "quartiles_cm⁻¹": [420, 550, 560]}, {"axis": "0.03 0.42 0.91", "force_constant_eV/Å²": 5.99, "own_wavenumber_cm⁻¹": 482, "quartiles_cm⁻¹": [420, 530, 540]}, {"axis": "0.00 -0.91 0.42", "force_constant_eV/Å²": 3.74, "own_wavenumber_cm⁻¹": 381, "quartiles_cm⁻¹": [380, 380, 380]}]}], "bonds_by_method_Å": {"mean from Li#1 to N#2, N#3 and N#4": {"r²SCAN": 1.992, "HSE06": 1.997, "PBEsol": 1.994, "RPBE": 1.97}}, "host_crystal": {"primitive_cell_Å": ["3.1839 0.0000 0.0000", "-1.5920 2.7574 0.0000", "0.0000 0.0000 5.1846"], "supercell_matrices": {"72 sites": [[-2, 1, 1], [2, -1, 1], [3, 3, 1]]}}, "run_times": ["r²SCAN relaxation, force constants and local modes, in VASP, in the small cell (72 atoms): 18,483 s on 16 vCPUs (Intel Xeon).", "HSE06 relaxation and displacements, in VASP, in the small cell (72 atoms): 15,179 s on 32 vCPUs (AMD EPYC).", "PBEsol relaxation and displacements, in VASP, in the small cell (72 atoms): 1,145 s on 16 vCPUs (AMD EPYC).", "RPBE relaxation and displacements, in VASP, in the small cell (72 atoms): 743 s on 16 vCPUs (Intel Xeon).", "r²SCAN single point at another spin, in VASP, in the small cell, 2 runs (72 atoms): 288 to 359 s each on 16 vCPUs (AMD EPYC, Intel Xeon)."]}